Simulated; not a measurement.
{"material": "P6₃/mmc GaS(0001) on I4/mmm La₂O₂Te(101)", "family": "junctions of semiconductors and insulators", "design": {"substrate": "La2O2Te", "film": "GaS", "fit": 1}, "method": "One abrupt interface between two stoichiometric slabs in vacuum, at 0 K, with the film strained to the substrate. Indices are on the axes of each space group's standard setting. Each crystal was relaxed beforehand in r²SCAN+rVV10 in VASP. The learned potential PET-MAD ranked its faces and endings, and with D3 chose the arrangement, and but for magnetic metals and some other magnets set the film's thinning and inner displacements and each slab's far face, which DFT holds as they are. r²SCAN+rVV10 in our DFT code (PAW, 480 eV, dipole correction) relaxed up to 6 Å on each side of the interface, and the same atoms of each slab alone, for up to three pairs of endings. The values are those of the pair with the highest work of separation less the cost of its two cuts, which is the potential's less what the bare slabs gain in DFT. Band edges are those of the unstrained bulk crystals in HSE06, plus any spin–orbit shift from r²SCAN in VASP, lined up by the atoms' potentials in each slab's middle, and followed to the interface along any field there.", "check_against_measurements": {"summary": "The valence offsets were compared with published measurements on 103 pairs, whatever face was measured, and the conduction offsets on 40, many of them derived from measured gaps. They were 0.91 and 0.93 eV off (root mean square). Half of the valence offsets were within 0.38 eV, but 19 missed by over 1 eV, and the worst by 3.9 eV. Sorted afterwards, those with a face that is said to be made neutral by a partly filled plane, or with a warning of a field, did no better than predicting no change, and those with a gap of over 6 eV were about 1.2 eV off. The work and the dipole are unchecked. About a fifth of the library was added after this comparison: most of its magnets, ordered alloys and semimetals, every crystal of over 24 atoms, and those with Pr, Nd or a noble gas.", "properties": {"valence offset": {"bar": "missed, with a mean error in a change of 0.92 eV, against a bar of 0.35 and 1.76 for predicting no change", "least_change_taken_as_resolved": "0.95 eV"}, "conduction offset": {"bar": "missed, with a mean error in a change of 0.70 eV, against a bar of 0.35 and 1.42 for predicting no change", "least_change_taken_as_resolved": "0.95 eV"}}}, "known_limit": "Our DFT code often warns that a k-mesh, which is shifted off Γ, lacks the crystal's symmetry. For 107 bulk crystals with that warning, the HSE06 gaps were within 0.1 eV of VASP's. Its effect on the slabs is untested.", "warnings": ["Nothing tests how far the two crystals would react in time, or whether this interface could be grown. Other faces, endings or oxygen contents can give very different values."], "caution": "Some of these results are doubtful; see the notes after them.", "substrate": {"formula": "La2O2Te", "space_group": "I4/mmm", "lattice_lengths_A": [4.113, 4.113, 13.07], "face": "(101)", "cells_in_the_ending": 1, "outer_planes_before_relaxing": "La, O at 0.4 Å, Te at 1.3 Å, O at 2.3 Å", "on_the_relaxed_bare_face": "each element's outermost atom lies at a depth of 0.0 Å for La, 0.1 Å for O and 1.1 Å for Te", "hse06_gap_eV": 2.62, "r2scan_rvv10_gap_without_spin_orbit_coupling_eV": 2.46, "spin_orbit_coupling_included": true, "bare_ionisation_energy_eV": 2.99, "bare_electron_affinity_eV": 0.37}, "film": {"formula": "GaS", "space_group": "P6_3/mmc", "lattice_lengths_A": [3.578, 3.578, 15.471], "face": "(0001)", "cells_in_the_ending": 1, "outer_planes_before_relaxing": "S, Ga at 1.1 Å", "on_the_relaxed_bare_face": "each element's outermost atom lies at a depth of 0.0 Å for S and 1.1 Å for Ga", "note": "The lattice lengths are the unstrained crystal's, and the bare levels the strained film's.", "hse06_gap_eV": 2.28, "r2scan_rvv10_gap_without_spin_orbit_coupling_eV": 1.82, "spin_orbit_coupling_included": true, "bare_ionisation_energy_eV": 6.03, "bare_electron_affinity_eV": 3.76}, "fit": "8 cells of GaS(0001) on 3 of La₂O₂Te(101), with [14-50] along [1-3-1], in 84.5 Å² and 171 atoms; the film is strained by −0.5% and −4.3% in the plane and +1.6% along its normal", "values": {"valence_offset_eV": -1.84, "conduction_offset_eV": -2.18, "work_of_separation_J_per_m2": 0.35, "shortest_distance_across_A": 3.14, "interface_dipole_eV": 1.2, "alignment": "staggered (type II), with the lower conduction edge in GaS and the higher valence edge in La₂O₂Te"}, "standard_errors": {}, "definitions": {"valence_offset_eV": "The film's valence edge less the substrate's.", "conduction_offset_eV": "The film's conduction edge less the substrate's.", "work_of_separation_J_per_m2": "The energy to part the interface into two relaxed slabs, with the film still strained.", "shortest_distance_across_A": "The shortest distance between an atom of the substrate and one of the film.", "interface_dipole_eV": "How far joining raises the film's levels against the substrate's, from where a common vacuum level puts them."}, "search": ["the learned potential PET-MAD, with D3's dispersion, relaxed 32 placings, and has a work of separation of 0.53 J/m² for this one", "La₂O₂Te ends, before relaxing and in one cell of its face, in La, O at 0.4 Å, Te at 1.3 Å, O at 2.3 Å", "GaS ends, before relaxing and in one cell of its face, in S, Ga at 1.1 Å"], "other_endings": [], "bonding": "shortest distance across 3.14 Å (S–La, the film's atom first); contacts within 1.17 times their covalent radii and 0.7 Å of both atoms' shortest: S–La 7.1 per nm² at 3.14–3.61 Å", "structure": {"cell_A": [[-6.17, -6.851, 0.0], [6.17, -6.851, 0.0], [0.0, 0.0, 56.0]], "symbols": "La O Te O La La O Te O La La O Te O La La O Te O La La O Te O La La O Te O La La O Te O La La O Te O La La O Te O La La O Te O La La O Te O La La O Te O La La O Te O La La O Te O La La O Te O La S Ga Ga S S Ga Ga S S Ga Ga S S Ga Ga S S Ga Ga S S Ga Ga S S Ga Ga S S Ga Ga S S Ga Ga S S Ga Ga S S Ga Ga S S Ga Ga S S Ga Ga S S Ga Ga S S Ga Ga S S Ga Ga S S Ga Ga S S Ga Ga S S Ga Ga S S Ga Ga S S Ga Ga S S Ga Ga S S Ga Ga S S Ga Ga S", "substrate_atoms": 75, "positions_from_the_learned_potential_A": [[-2.06, -6.45, 7.37], [-0.0, -5.45, 7.51], [4.11, -8.89, 8.43], [-2.06, -5.72, 9.47], [0.0, -4.55, 9.72], [-0.0, -0.61, 11.11], [-0.0, -6.27, 11.41], [-2.06, -3.15, 12.38], [-0.0, -0.03, 13.36], [0.0, -5.74, 13.72], [-0.0, -1.79, 14.96], [4.11, -7.5, 15.32], [-2.06, -4.38, 16.3], [-0.0, -1.26, 17.28], [4.11, -6.98, 17.64], [-0.0, -3.02, 18.89], [4.11, -8.73, 19.24], [-2.06, -5.62, 20.23], [-0.0, -2.49, 21.18], [4.11, -8.18, 21.54], [-0.0, -4.2, 22.93], [-2.06, -3.05, 23.16], [-2.04, -6.74, 24.12], [0.02, -3.28, 25.06], [-2.07, -2.37, 25.35], [2.06, -6.45, 7.37], [4.11, -5.45, 7.51], [-4.11, -8.89, 8.43], [2.06, -5.72, 9.47], [-2.06, -11.4, 9.72], [-2.06, -7.46, 11.11], [4.11, -6.27, 11.41], [2.06, -3.15, 12.38], [-2.06, -6.88, 13.36], [4.11, -5.74, 13.72], [-2.06, -8.64, 14.96], [-4.11, -7.5, 15.32], [2.06, -4.38, 16.3], [-2.06, -8.12, 17.28], [-4.11, -6.98, 17.64], [-2.06, -9.87, 18.89], [-4.11, -8.73, 19.24], [2.06, -5.62, 20.23], [-2.05, -9.35, 21.18], [-4.12, -8.17, 21.51], [-2.06, -11.05, 22.92], [2.05, -3.05, 23.11], [2.05, -6.79, 24.15], [-2.07, -10.13, 25.05], [-4.11, -9.09, 25.25], [-0.0, -13.3, 7.37], [-4.11, -5.45, 7.51], [0.0, -8.89, 8.43], [0.0, -12.57, 9.47], [2.06, -11.4, 9.72], [2.06, -7.46, 11.11], [-4.11, -6.27, 11.41], [-0.0, -10.0, 12.38], [2.06, -6.88, 13.36], [-4.11, -5.74, 13.72], [2.06, -8.64, 14.96], [0.0, -7.5, 15.32], [0.0, -11.23, 16.3], [2.06, -8.12, 17.28], [0.0, -6.98, 17.64], [2.06, -9.87, 18.89], [-0.0, -8.73, 19.24], [-0.0, -12.47, 20.23], [2.06, -9.35, 21.19], [0.0, -8.18, 21.54], [2.06, -11.07, 22.93], [-0.0, -9.9, 23.15], [-0.04, -13.59, 24.13], [2.05, -10.22, 25.07], [-0.0, -9.21, 25.34], [-1.1, -4.01, 48.63], [0.93, -4.01, 47.51], [0.92, -4.01, 45.07], [-1.11, -4.01, 43.97], [0.9, -4.01, 40.77], [-1.14, -4.01, 39.65], [-1.14, -4.01, 37.22], [0.9, -4.01, 36.1], [-1.15, -4.02, 32.92], [0.88, -4.03, 31.81], [0.86, -4.09, 29.38], [-1.18, -4.01, 28.24], [1.98, -9.15, 48.63], [4.01, -9.15, 47.51], [4.01, -9.15, 45.07], [1.97, -9.15, 43.97], [3.98, -9.15, 40.77], [1.95, -9.15, 39.65], [1.95, -9.15, 37.22], [3.98, -9.15, 36.1], [1.94, -9.15, 32.92], [3.97, -9.15, 31.83], [3.99, -9.15, 29.41], [1.94, -9.14, 28.27], [1.98, -2.3, 48.63], [-2.16, -9.15, 47.51], [-2.16, -9.15, 45.07], [1.97, -2.3, 43.97], [-2.19, -9.15, 40.77], [1.95, -2.29, 39.65], [1.95, -2.3, 37.22], [-2.19, -9.15, 36.1], [1.94, -2.3, 32.92], [-2.19, -9.16, 31.83], [-2.13, -9.16, 29.41], [1.95, -2.32, 28.36], [5.07, -7.44, 48.63], [-5.24, -7.44, 47.51], [-5.25, -7.44, 45.07], [5.06, -7.44, 43.97], [-5.27, -7.43, 40.77], [5.03, -7.43, 39.65], [5.03, -7.44, 37.22], [-5.27, -7.44, 36.1], [5.02, -7.44, 32.92], [-5.29, -7.44, 31.82], [-5.3, -7.39, 29.38], [5.01, -7.45, 28.22], [1.98, -5.72, 48.63], [4.01, -5.72, 47.51], [4.01, -5.72, 45.07], [1.97, -5.72, 43.97], [3.98, -5.72, 40.77], [1.95, -5.72, 39.65], [1.95, -5.73, 37.22], [3.98, -5.73, 36.1], [1.94, -5.73, 32.92], [3.97, -5.73, 31.8], [3.93, -5.73, 29.33], [1.93, -5.72, 28.16], [-4.19, -5.72, 48.63], [-2.16, -5.72, 47.51], [-2.16, -5.72, 45.07], [-4.19, -5.72, 43.97], [-2.19, -5.72, 40.77], [-4.22, -5.72, 39.65], [-4.22, -5.73, 37.22], [-2.19, -5.73, 36.1], [-4.23, -5.73, 32.92], [-2.2, -5.73, 31.8], [-2.25, -5.74, 29.33], [-4.24, -5.74, 28.15], [-1.1, -10.86, 48.63], [0.93, -10.86, 47.51], [0.92, -10.86, 45.07], [-1.11, -10.86, 43.97], [0.9, -10.86, 40.77], [-1.14, -10.86, 39.65], [-1.14, -10.86, 37.22], [0.9, -10.86, 36.1], [-1.15, -10.87, 32.92], [0.89, -10.87, 31.81], [0.92, -10.91, 29.36], [-1.12, -10.87, 28.24], [-1.1, -7.44, 48.63], [0.93, -7.44, 47.51], [0.92, -7.44, 45.07], [-1.11, -7.44, 43.97], [0.9, -7.43, 40.77], [-1.14, -7.43, 39.65], [-1.14, -7.44, 37.22], [0.9, -7.44, 36.1], [-1.15, -7.44, 32.92], [0.89, -7.44, 31.82], [0.9, -7.4, 29.38], [-1.13, -7.45, 28.22]], "relaxed_positions_A": [[-2.06, -6.45, 7.37], [-0.0, -5.45, 7.51], [4.11, -8.89, 8.43], [-2.06, -5.72, 9.47], [0.0, -4.55, 9.72], [-0.0, -0.61, 11.11], [-0.0, -6.27, 11.41], [-2.06, -3.15, 12.38], [0.0, -0.03, 13.36], [0.0, -5.74, 13.72], [0.0, -1.79, 14.96], [4.11, -7.5, 15.32], [-2.06, -4.38, 16.3], [0.0, -1.26, 17.28], [4.11, -6.98, 17.64], [0.0, -3.02, 18.89], [4.11, -8.73, 19.24], [-2.06, -5.62, 20.23], [-0.0, -2.5, 21.2], [4.11, -8.18, 21.53], [-0.0, -4.22, 22.91], [-2.06, -3.06, 23.17], [-2.04, -6.74, 24.17], [0.01, -3.33, 25.11], [-2.06, -2.4, 25.33], [2.06, -6.45, 7.37], [4.11, -5.45, 7.51], [-4.11, -8.89, 8.43], [2.06, -5.72, 9.47], [-2.06, -11.4, 9.72], [-2.06, -7.46, 11.11], [4.11, -6.27, 11.41], [2.06, -3.15, 12.38], [-2.06, -6.88, 13.36], [4.11, -5.74, 13.72], [-2.06, -8.64, 14.96], [-4.11, -7.5, 15.32], [2.06, -4.38, 16.3], [-2.06, -8.12, 17.28], [-4.11, -6.98, 17.64], [-2.06, -9.87, 18.89], [-4.11, -8.73, 19.24], [2.06, -5.62, 20.23], [-2.05, -9.35, 21.2], [-4.11, -8.17, 21.51], [-2.06, -11.07, 22.91], [2.05, -3.07, 23.12], [2.06, -6.78, 24.19], [-2.07, -10.17, 25.1], [-4.12, -9.15, 25.25], [-0.0, -13.3, 7.37], [-4.11, -5.45, 7.51], [0.0, -8.89, 8.43], [0.0, -12.57, 9.47], [2.06, -11.4, 9.72], [2.06, -7.46, 11.11], [-4.11, -6.27, 11.41], [0.0, -10.0, 12.38], [2.06, -6.88, 13.36], [-4.11, -5.74, 13.72], [2.06, -8.64, 14.96], [0.0, -7.5, 15.32], [0.0, -11.23, 16.3], [2.06, -8.12, 17.28], [0.0, -6.98, 17.64], [2.06, -9.87, 18.89], [0.0, -8.73, 19.24], [0.0, -12.47, 20.23], [2.06, -9.35, 21.21], [0.0, -8.17, 21.53], [2.05, -11.08, 22.91], [-0.0, -9.91, 23.17], [-0.02, -13.6, 24.18], [2.05, -10.24, 25.11], [-0.0, -9.24, 25.33], [-1.1, -4.01, 48.66], [0.93, -4.01, 47.54], [0.93, -4.01, 45.1], [-1.11, -4.01, 43.99], [0.9, -4.01, 40.8], [-1.13, -4.01, 39.68], [-1.13, -4.02, 37.24], [0.9, -4.02, 36.13], [-1.14, -4.02, 32.94], [0.88, -4.02, 31.83], [0.87, -4.07, 29.41], [-1.16, -4.02, 28.27], [1.98, -9.15, 48.66], [4.01, -9.15, 47.54], [4.01, -9.15, 45.1], [1.98, -9.15, 43.99], [3.98, -9.15, 40.8], [1.95, -9.15, 39.68], [1.95, -9.15, 37.24], [3.98, -9.15, 36.13], [1.94, -9.16, 32.94], [3.97, -9.16, 31.85], [3.99, -9.16, 29.44], [1.95, -9.15, 28.3], [1.98, -2.3, 48.66], [-2.15, -9.15, 47.54], [-2.16, -9.15, 45.1], [1.98, -2.3, 43.99], [-2.19, -9.15, 40.8], [1.95, -2.3, 39.68], [1.95, -2.3, 37.24], [-2.19, -9.15, 36.13], [1.94, -2.31, 32.94], [-2.19, -9.16, 31.84], [-2.13, -9.17, 29.43], [1.95, -2.3, 28.39], [5.07, -7.44, 48.66], [-5.24, -7.44, 47.54], [-5.24, -7.44, 45.1], [5.06, -7.44, 43.99], [-5.27, -7.44, 40.8], [5.04, -7.44, 39.68], [5.03, -7.44, 37.24], [-5.27, -7.44, 36.13], [5.03, -7.44, 32.94], [-5.29, -7.44, 31.83], [-5.3, -7.39, 29.41], [5.02, -7.46, 28.26], [1.98, -5.73, 48.66], [4.01, -5.73, 47.54], [4.01, -5.73, 45.1], [1.98, -5.73, 43.99], [3.98, -5.72, 40.8], [1.95, -5.72, 39.68], [1.95, -5.73, 37.24], [3.98, -5.73, 36.13], [1.94, -5.73, 32.94], [3.97, -5.73, 31.81], [3.94, -5.73, 29.37], [1.93, -5.72, 28.22], [-4.19, -5.73, 48.66], [-2.15, -5.73, 47.54], [-2.16, -5.73, 45.1], [-4.19, -5.73, 43.99], [-2.19, -5.72, 40.8], [-4.22, -5.72, 39.68], [-4.22, -5.73, 37.24], [-2.19, -5.73, 36.13], [-4.23, -5.73, 32.94], [-2.2, -5.74, 31.82], [-2.23, -5.74, 29.37], [-4.23, -5.74, 28.21], [-1.1, -10.86, 48.66], [0.93, -10.87, 47.54], [0.93, -10.87, 45.1], [-1.11, -10.87, 43.99], [0.9, -10.86, 40.8], [-1.13, -10.86, 39.68], [-1.13, -10.87, 37.24], [0.9, -10.87, 36.13], [-1.14, -10.87, 32.94], [0.89, -10.87, 31.83], [0.91, -10.9, 29.4], [-1.12, -10.87, 28.27], [-1.1, -7.44, 48.66], [0.93, -7.44, 47.54], [0.93, -7.44, 45.1], [-1.11, -7.44, 43.99], [0.9, -7.44, 40.8], [-1.13, -7.44, 39.68], [-1.13, -7.44, 37.24], [0.9, -7.44, 36.13], [-1.14, -7.44, 32.94], [0.89, -7.44, 31.83], [0.9, -7.41, 29.4], [-1.13, -7.46, 28.25]], "largest_force_eV_per_A": 0.044}, "notes_on_the_results": {"warnings": ["The slab of La₂O₂Te carries a field, by which its levels are put 0.17 eV higher at the interface than in its middle. The values are less sure for that.", "The joined cell has next to no gap in r²SCAN, so the offsets depend on how the states there are filled."]}, "run_times": ["structure search with the learned potential PET-MAD and D3 (171 atoms): 262 s on 16 vCPUs (AMD EPYC).", "r²SCAN+rVV10 potentials and edges of a bulk crystal in our DFT code, 2 runs (5 to 8 atoms): 5 to 6 s each on 16 vCPUs (AMD EPYC).", "HSE06 band edges of a bulk crystal in our DFT code, 2 runs (5 to 8 atoms): 5 to 17 s each on 16 vCPUs (AMD EPYC, Intel Xeon).", "r²SCAN+rVV10 relaxation of a slab in our DFT code, 3 runs (75 to 171 atoms): 85 to 789 s each on 16 vCPUs (Intel Xeon).", "r²SCAN+rVV10 single point of a slab in our DFT code, 3 runs (75 to 171 atoms): 37 to 330 s each on 16 vCPUs (Intel Xeon)."]}